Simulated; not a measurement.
{"formula": "Sc2RuAg2", "space_group": "I4/mmm", "property": "plasma frequency and Fermi velocity", "method": {"name": "r²SCAN", "program": "The DFT code and BoltzTraP2 26.3.1", "known_error": "In our tests on 28 metals, its plasma frequencies missed the measured ones by 13% in the median and were mostly too high, most of all in the magnets Fe and FeSn, at 1.7 and 2.6 times the measured."}, "notes": ["BoltzTraP2 interpolated the bands from 528 irreducible k-points. The sums over the Fermi surface are at 300 K, without spin–orbit coupling. The plasma frequency is Drude's, unscreened. All electrons are taken to have one mean free path λ, which isn't calculated. Correlations that make electrons heavier are left out."], "values": {"plasma_frequency_eV": 4.01, "rms_fermi_velocity_1e5_m_per_s": 4.68, "resistivity_times_mean_free_path_1e-16_ohm_m2": 15.8, "lowest_plasma_frequency_eV": 3.38, "highest_plasma_frequency_eV": 5.04, "resistivity_times_mean_free_path_along_best_axis_1e-16_ohm_m2": 11.8, "resistivity_times_mean_free_path_along_worst_axis_1e-16_ohm_m2": 19.1}, "structure": {"cell": {"a": 3.32, "c": 16.092}, "sites": [["Sc", "4e", 0, 0, 0.4065], ["Ru", "2a", 0, 0, 0], ["Ag", "4e", 0, 0, 0.2007]], "relaxed_in": "r²SCAN", "starting_structure": "a guess, made by putting other elements into another crystal's structure, and relaxing or resizing it with learned potentials"}, "ground_state": {"method": "r²SCAN", "program": "dft", "energy_above_hull_meV_per_atom": 0, "magnetic_order": "none"}, "notes_on_the_results": {"notes": ["The plasma frequency is 3.38 eV in the ab plane and 5.04 along c, with a root mean square of 4.01. On their own k-mesh, these sums have 0.50 states per eV and atom at the Fermi level.", "The resistivity times λ is 19.1 × 10⁻¹⁶ Ω m² in the ab plane and 11.8 along c, with a harmonic mean of 15.8."]}, "run_times": {"this_property": ["r²SCAN single point with band energies, 4 runs (5 atoms, 576 k-points): from 13 s (bands at 87 k-points) to 19 s (bands at 320 k-points) on 4 vCPUs (AMD EPYC), summing to 66 s.", "r²SCAN single point with band energies (5 atoms, 576 k-points, bands at 528 k-points): 11 s on 16 vCPUs (AMD EPYC).", "BoltzTraP2, band interpolation and Boltzmann transport, 3 runs (5 atoms, 3 bands): from 5 s (87 irreducible k-points) to 7 s (528 irreducible k-points) on 4 vCPUs (Intel Xeon), summing to 18 s.", "Together these used 8.5 vCPU-minutes."]}}